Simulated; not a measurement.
{"formula": "Sr9As4S15", "space_group": "R3m", "property": "orbital make-up of the electronic states", "method": {"name": "r²SCAN+rVV10, with Löwdin's projections of the states", "program": "our DFT code", "known_error": "In our tests on 61 crystals, our DFT code and VASP agreed within 0.05 eV on a centre and 1 point on a share nine times in ten, but another choice of orbitals often changes a share by 10 to 60% of itself, and typically moves a centre by 0.1 eV, or by 0.3 for an early metal's d and 0.7 for a metal's p."}, "notes": ["Our DFT code projects the states on free atoms' orbitals, made orthogonal by Löwdin's method, and our own script averages over energy, so counts and shares are approximate.", "A shell's centre is the mean energy of the middle 80% of its filled states, over all its element's atoms, and its marks are the means around their 10% and 90% points. Its count includes its share of the bonds, so a formally empty shell has one too.", "Energies are from the valence-band top, and states are counted down to −17 eV. A shell may have gaps between its marks, so its centre is a mean and needn't be a level. Weight in a distant band can pull a mark far out, and the centre too.", "The shares of the highest filled and the lowest empty state are means over any states that are degenerate with them. Those within 0.3 eV can differ, since a flatter band nearby can outweigh that state.", "The rest of the states lies in shells that aren't named, such as most elements' outer s, or in no orbital, as between the atoms. Most metals' empty p shells aren't projected on, so their neighbours' counts and shares take in part of that weight.", "The empty d shell of Sr is projected on for the shares, and not for the counts.", "The d shell of Sr is wide enough to take in part of the neighbours' states, so its weight in the filled states can be too high.", "The remaining notes are on the crystal's structure and ground state.", "The gap in r²SCAN+rVV10 is typically 20 to 30% too narrow, by our tests."], "structure": {"cell": {"a": 18.093, "c": 7.6}, "sites": [["Sr", "9b", 0.0844, 0.9156, 0], ["Sr", "18c", 0.1065, 0.4221, 0.1534], ["As", "3a", 0, 0, 0.5822], ["As", "9b", 0.1923, 0.8077, 0.7145], ["S", "9b", 0.146, 0.854, 0.3019], ["S", "9b", 0.2522, 0.7478, 0.891], ["S", "9b", 0.2694, 0.7306, 0.3888], ["S", "18c", 0.0264, 0.4197, 0.5011]], "relaxed_in": "r²SCAN+rVV10", "starting_structure": "a guess, made by putting other elements into another crystal's structure, and relaxing or resizing it with learned potentials"}, "values": {"filled_shells": {"As 4s": {"electrons_per_atom": 1.8, "centre_eV": -10.23, "lower_mark_eV": -14.2, "upper_mark_eV": -2.2}, "As 4p": {"electrons_per_atom": 2.8, "centre_eV": null, "lower_mark_eV": null, "upper_mark_eV": -1.0}, "S 3p": {"electrons_per_atom": 5.1, "centre_eV": -1.86, "lower_mark_eV": -4.4, "upper_mark_eV": -0.5}}, "shares_within_0.3_eV_of_the_valence_band_top_percent": {"S 3p": 74, "As 4p": 10, "As 4s": 8, "Sr 4d": 5, "the rest": 3}, "shares_within_0.3_eV_of_the_conduction_band_bottom_percent": {"As 4p": 29, "Sr 4d": 26, "S 3p": 24, "As 4s": 9, "the rest": 13}, "shares_of_the_highest_filled_state_percent": {"S 3p": 74, "As 4p": 10, "As 4s": 7, "Sr 4d": 6, "the rest": 2}, "shares_of_the_lowest_empty_state_percent": {"As 4p": 30, "Sr 4d": 25, "S 3p": 23, "As 4s": 9, "the rest": 14}}, "ground_state": {"method": "r²SCAN+rVV10", "program": "our DFT code", "energy_above_hull_meV_per_atom": 0, "magnetic_order": "none"}, "notes_on_the_results": {"notes": ["Part of As 4p lies far down, among the s bands, which pull its lower mark down to −12.1 eV, and can pull its centre too, which comes out at −4.46 eV, so neither is given as a value."]}, "run_times": {"this_property": ["Our DFT code, r²SCAN+rVV10 single point with density of states, 2 runs (28 atoms, 4×4×4 k-mesh, 8×8×8 k-mesh for the density of states): 2.3 to 2.5 min each on 16 vCPUs (AMD EPYC).", "Of these, the runs added for the analysis of the shells (methods run: r²SCAN+rVV10) used 37 vCPU-minutes.", "Of these, the runs added for the analysis of the band edges (methods run: r²SCAN+rVV10) used 39 vCPU-minutes.", "A calculation may also rest on runs that weren't added for it."]}}